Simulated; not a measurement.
{"title": "Sc (adatom) + In (top layer) → Sc (top layer) + In (adatom), on InN(11-20)", "sort": "incorporation of an adatom", "process": "epitaxy on InN from the vapour, or its doping, pretreatment or contamination", "equation": "Sc (adatom) + In (top layer) → Sc (top layer) + In (adatom)", "surface": "InN(11-20): the unreconstructed a-plane. It is clean.", "series": [{"series": "incorporation of an adatom, as the dopant changes (its sublattice: cation sites; crystal: InN; face: (11-20); cover: none)", "what_changes": "the dopant", "here": "Sc"}, {"series": "incorporation of an adatom, as the crystal changes (dopant: Sc; its sublattice: cation sites; face: (11-20); cover: none)", "what_changes": "the crystal", "here": "InN"}, {"series": "incorporation of an adatom, as the face changes (dopant: Sc; its sublattice: cation sites; crystal: InN; cover: none)", "what_changes": "the face", "here": "(11-20)"}], "method": {"slab": "The slab has 5 atomic layers, and was built at the bulk's r²SCAN+rVV10 lattice constants. Its lowest layer is held, as is the underside's ending of H. The top's reconstruction and cover were chosen, and weren't tested against others. For this record DFT relaxed all but the 32 held atoms of the slab's 97 (In₄₀ScN₄₀H₁₆), in a periodic cell of 12.25 by 11.41 Å at 90° (1.40 nm²) that is 22.5 Å high.", "dft": "Plane-wave PAW DFT in our DFT code, with a cutoff of 510 eV (around which the plane waves fade out), a 2×2 mesh of k-points shifted from Γ by 0.5 and 0.5 of a step, Gaussian smearing of 0.02 eV and a dipole correction. Structures were converged on r²SCAN+rVV10's own forces, to 0.03 eV/Å unless a doubt says otherwise, by our optimiser, in which a learned potential only chooses the next point. Each energy is then a single point with a search for lower electronic states, magnetic ones included. The values in HSE06-D3(BJ), rev-vdW-DF2 and RPBE are such single points on r²SCAN+rVV10's structures, and not those methods' own minima or saddles. RPBE has no dispersion term, so can put a state that dispersion binds, as it does a large adsorbed molecule, far too high.", "search": "Where a state's sites or forms were searched, that was done with the potential PET-MAD (PET-MAD-S 1.6, learned from r²SCAN without spin), with D3(BJ) added. DFT relaxed the lowest few, and its lowest is given, passing over any that were seen to have split or swapped atoms. A lower form may exist.", "warnings": "The optimiser's points go through the program's interface for dynamics, which can warn of a trajectory's energy whenever the search jumps to an unrelated structure. A real change of electronic state at a given structure shows against its single point, and is then listed as a doubt."}, "known_errors": ["This sort of energy hasn't been checked against measurements.", "On our structures, mostly of non-metals, VASP's single points repeated 133 of r²SCAN+rVV10's barriers to 0.008 eV on average (1% of their mean size), and 159 reaction energies to 0.012 eV (1%). A finer k-mesh moved such values by under 0.01 eV on average (under 1%), and by 0.17 eV at most.", "Energies are electronic ones, extrapolated to no smearing, with no zero-point, thermal or entropy terms and no spin–orbit coupling. They hold for this slab and coverage, and the slab's size wasn't varied for this case."], "values": [{"quantity": "incorporation energy", "definition": "The change in energy as an adatom of Sc and one In atom of the top layer swap roles, which is negative where that is favoured. Each adatom is in the lowest place that was found near the site, other than those in which it enters the lattice, which can be lower. No path between the two was calculated.", "eV": {"r²SCAN+rVV10": -3.57, "HSE06-D3(BJ)": -3.63, "rev-vdW-DF2": -3.42, "RPBE": -3.37}, "agreement": "The slab's 3 methods with dispersion agree on the sign, and span 0.21 eV, or 6% of r²SCAN+rVV10's value. RPBE, without dispersion, has the same sign as r²SCAN+rVV10."}], "states": {"about": "All of these are r²SCAN+rVV10's, unless a key names another method. An atom's number is its place in the cell, and a bonded neighbour is any atom within about 1.3 times the sum of the covalent radii, which at a saddle can be a mere contact. Atoms' moments are Hirshfeld's. A slab's gap and edges are those of the whole thin slab at its k-points, surface states and underside included, so they aren't the material's own. Those points omit Γ, so they can overstate even the slab's gap, and serve only to compare states. The dipole is the whole cell's, and is positive where its positive end is on top.", "each": [{"state": "Sc as an adatom", "formula": "In₄₀ScN₄₀H₁₆", "forms_relaxed_by_dft": 1, "bonded_neighbours_Å": {"Sc97": "N7 1.84, In5 2.79, In10 2.96", "In10": "N12 2.09, N24 2.14, N7 2.26, Sc97 2.96"}, "bader_charges_e": {"Sc97": 1.23, "In10": 1.08}, "moments_muB": {"cell": 1.0, "Sc97": 0.41, "In10": 0.26}, "gap_eV": {"r²SCAN+rVV10": 0.75, "HSE06-D3(BJ)": 1.13}, "band_edges_from_the_vacuum_eV": {"r²SCAN+rVV10": {"highest_filled": -3.94, "lowest_empty": -3.19}, "HSE06-D3(BJ)": {"highest_filled": -4.07, "lowest_empty": -2.94}}, "dipole_e_Å": 1.1, "positions_Å": "In5 5.05 2.72 14.66; N7 5.00 5.20 14.55; In10 7.18 5.83 14.55; N12 7.21 7.92 14.53; N24 8.14 5.06 12.80; Sc97 5.02 4.93 16.36"}, {"state": "Sc in the top layer, and the In atom that it displaced as an adatom nearby", "formula": "In₄₀ScN₄₀H₁₆", "forms_relaxed_by_dft": 6, "bonded_neighbours_Å": {"In97": "N3 2.25, In9 3.06, In5 3.08, In21 3.23", "Sc10": "N7 1.98, N12 1.99, N24 2.10"}, "bader_charges_e": {"In97": 0.45, "Sc10": 1.86}, "moments_muB": {"cell": 1.0, "In97": 0.26, "In9": 0.17, "In5": 0.15}, "gap_eV": {"r²SCAN+rVV10": 0.63, "HSE06-D3(BJ)": 0.96}, "band_edges_from_the_vacuum_eV": {"r²SCAN+rVV10": {"highest_filled": -4.41, "lowest_empty": -3.78}, "HSE06-D3(BJ)": {"highest_filled": -4.46, "lowest_empty": -3.5}}, "dipole_e_Å": 0.73, "positions_Å": "N3 1.09 2.23 14.53; In5 5.18 3.00 14.48; N7 5.26 5.09 14.39; In9 0.95 5.83 14.54; Sc10 7.15 5.70 14.51; N12 7.15 7.69 14.42; In21 2.09 2.90 12.65; N24 8.17 5.07 12.79; In97 2.45 3.49 15.81"}]}, "run_times": ["relaxations with the learned potential PET-MAD and D3(BJ), 2 runs (97 atoms): 97 to 129 s each on 8 vCPUs (Intel Xeon).", "r²SCAN+rVV10 relaxation in our DFT code, with the learned potential PET-MAD choosing the steps, 7 runs (97 atoms): 269 to 1,827 s each on 16 vCPUs (AMD EPYC, Intel Xeon).", "r²SCAN+rVV10 single point in our DFT code, with a search for lower electronic states, 7 runs (97 atoms): 140 to 643 s each on 16 vCPUs (AMD EPYC, Intel Xeon).", "rev-vdW-DF2 single point in our DFT code, with a search for lower electronic states, 2 runs (97 atoms): 105 to 242 s each on 16 vCPUs (AMD EPYC, Intel Xeon).", "RPBE single point in our DFT code, with a search for lower electronic states, 2 runs (97 atoms): 113 to 195 s each on 16 vCPUs (AMD EPYC, Intel Xeon).", "HSE06-D3(BJ) single point in our DFT code, with a search for lower electronic states, 2 runs (97 atoms): 25 to 29 s each on one H100."]}